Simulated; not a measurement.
{"property": "wetting of a surface by a metal: the energies of its first pseudomorphic layers", "metal": "Pd", "substrate": "Ag(111)", "series": ["Whole layers on Ag(111), by the metal", "Whole layers of Pd, by the substrate"], "slab": "The slab was cut from the bulk crystal, and its lowest 2 atoms are held. Its cell has 8 atoms.", "method": "Plane-wave PAW DFT, with a dipole correction, a 17×17 k-mesh and 0.15 eV of Gaussian smearing, from which the energies are extrapolated to none. r²SCAN+rVV10 (cutoff 450 eV) chose the structures. PBEsol (420 eV), rev-vdW-DF2 (420 eV) and RPBE (420 eV) relaxed those again wherever they give a value, with no wider search. Each of these has its own lattice constant. In the DFT code each final energy had a search for lower electronic states with collinear spins, which doesn't try every magnetic order. There is no spin–orbit, zero-point or thermal term, and no vibrations were calculated. The free atom is in each method's lowest state, which needn't be the real atom's.", "search": "Each layer has one atom in the face's smallest cell. It was relaxed from each deep hollow of the best stack so far. Each method then relaxed the best again from a shifted start with no symmetry, while the other places may be saddles. The buried layer began as the first, with its atom and the substrate's top one swapped. The face's smallest cell allows nothing with a longer period, such as a slightly denser or looser layer, a dislocation, a ripple, or an alloy or antiferromagnetic order within a layer, any of which could lie lower. The clean face is unreconstructed too, which favours wetting where the real one reconstructs.", "definitions": "A layer's energy is the best stack's with it less the best without it, for each atom, over the unstrained bulk metal. If the first is negative, a whole layer is lower than large islands on this bare surface, so the metal wets it in equilibrium. If it's positive, this pseudomorphic layer alone doesn't wet.", "known_errors": "This method missed our own mark against measurements. In r²SCAN+rVV10 the first layer's sign gave the observed growth in 29 of 35 pairs, and wrongly said 'wets' in 1 and 'does not wet' in 5, while guessing that metals alone are wetted gets 29. Most of the latter misses are cobalt's. Real growth needn't be in equilibrium, and no nitride or carbide was among those pairs. On twelve of their own faces, metals' layers, which should be zero, were within 0.04 eV of it (about 1% of their cohesive energies). The smallest cell can hold a layer that isn't stable. Growing a stack layer by layer can miss a lower one. ", "doubts": ["Bulk Pd is magnetic in r²SCAN+rVV10 and RPBE, which the real metal isn't."], "layers'_energies_over_the_bulk_metal_eV": {"layer 1": {"r²SCAN+rVV10": 0.18, "PBEsol": 0.2, "rev-vdW-DF2": 0.2, "RPBE": 0.18}, "layer 2": {"r²SCAN+rVV10": 0.19, "PBEsol": 0.18, "rev-vdW-DF2": 0.17, "RPBE": 0.17}, "layer 3": {"r²SCAN+rVV10": 0.02, "PBEsol": 0.04, "rev-vdW-DF2": 0.04, "RPBE": 0.04}}, "agreement_on_the_sign": {"layer 1": "all 4 methods agree", "layer 2": "all 4 methods agree", "layer 3": "too close to tell, as a value is within 0.04 eV of zero"}, "first_layer's_change_of_the_surface_energy_J_per_m2": {"r²SCAN+rVV10": 0.4, "PBEsol": 0.45, "rev-vdW-DF2": 0.43, "RPBE": 0.38}, "first_layer's_binding_against_free_atoms_eV": {"r²SCAN+rVV10": 4.26, "PBEsol": 4.25, "rev-vdW-DF2": 3.83, "RPBE": 2.91}, "first_layer_buried_under_the_substrate's_top_layer_over_lying_on_it_eV": {"r²SCAN+rVV10": -0.32, "PBEsol": -0.31, "rev-vdW-DF2": -0.31, "RPBE": -0.29}, "free_atom's_unpaired_electrons": {"r²SCAN+rVV10": 0.0, "PBEsol": 0.0, "rev-vdW-DF2": 0.0, "RPBE": 0.0}, "bulk_metal_cohesive_energy_eV": {"r²SCAN+rVV10": 4.44, "PBEsol": 4.44, "rev-vdW-DF2": 4.02, "RPBE": 3.09}, "in_r²SCAN+rVV10": {"surface_cell_ang": [[2.883, 0.0], [1.441, 2.497]], "bulk_metal": "fcc, with a = 3.890 Å", "principal_strains_of_the_layers_percent": {"against its own fcc (111)": [4.8, 4.8]}, "clean_slab": {"work_function_eV": 4.48}, "with 1 layer": {"neighbours_beneath_from_the_first_layer_up": ["3 Ag at 2.78 Å, and straight above Ag at a depth of 6.93 Å"], "top_layer's_other_places_over_this_one_eV": {"3 Ag at 2.78 Å, and straight above Ag at a depth of 4.59 Å": 0.01}, "bader_charges_from_the_first_layer_up_e": [-0.11], "Hirshfeld_moments_from_the_first_layer_up_muB": [0.0], "top_layer's_d_band_centre_within_-10_to_8_eV_of_the_Fermi_level_eV": -1.52, "work_function_eV": 5.21, "atoms_ang": ["Ag 1.441 0.832 2.000", "Ag 2.883 1.664 4.354", "Ag 0.000 0.000 6.704", "Ag 1.442 0.833 9.059", "Ag 2.884 1.665 11.415", "Ag 0.002 0.001 13.776", "Ag 1.444 0.834 16.132", "Ag 2.886 1.666 18.484", "Pd 4.327 2.498 20.710"]}, "with 2 layers": {"neighbours_beneath_from_the_first_layer_up": ["3 Ag at 2.79 Å, and straight above Ag at a depth of 6.95 Å", "3 Pd at 2.74 Å, and straight above Ag at a depth of 6.76 Å"], "top_layer's_other_places_over_this_one_eV": {"3 Pd at 2.74 Å, and straight above Ag at a depth of 4.42 Å": 0.01}, "bader_charges_from_the_first_layer_up_e": [-0.04, -0.03], "Hirshfeld_moments_from_the_first_layer_up_muB": [0.2, 0.36], "top_layer's_d_band_centre_within_-10_to_8_eV_of_the_Fermi_level_eV": -1.58, "work_function_eV": 5.22, "atoms_ang": ["Ag 1.441 0.832 2.000", "Ag 2.883 1.664 4.354", "Ag 0.001 0.000 6.706", "Ag 1.443 0.832 9.063", "Ag 2.885 1.664 11.420", "Ag 0.003 0.000 13.783", "Ag 1.445 0.832 16.141", "Ag 2.887 1.664 18.487", "Pd 4.329 2.496 20.728", "Pd 5.771 3.329 22.902"]}, "with 3 layers": {"neighbours_beneath_from_the_first_layer_up": ["3 Ag at 2.80 Å, and straight above Ag at a depth of 6.95 Å", "3 Pd at 2.72 Å, and straight above Ag at a depth of 6.74 Å", "3 Pd at 2.72 Å, and straight above Ag at a depth of 6.54 Å"], "top_layer's_other_places_over_this_one_eV": {"3 Pd at 2.72 Å, and straight above Pd at a depth of 4.32 Å": 0.03}, "bader_charges_from_the_first_layer_up_e": [-0.07, 0.04, -0.04], "Hirshfeld_moments_from_the_first_layer_up_muB": [0.2, 0.44, 0.42], "top_layer's_d_band_centre_within_-10_to_8_eV_of_the_Fermi_level_eV": -1.74, "work_function_eV": 5.11, "atoms_ang": ["Ag 1.441 0.832 2.000", "Ag 2.883 1.664 4.354", "Ag -0.001 0.001 6.704", "Ag 1.440 0.834 9.061", "Ag 2.881 1.667 11.415", "Ag -0.002 0.004 13.776", "Ag 1.439 0.836 16.131", "Ag 2.880 1.669 18.478", "Pd 4.321 2.502 20.726", "Pd 5.762 3.334 22.875", "Pd 7.204 4.166 25.022"]}, "with the buried layer": {"top_atoms_ang": ["Ag -0.001 0.000 13.789", "Ag 1.441 0.832 16.132", "Pd 2.882 1.664 18.387", "Ag 4.324 2.496 20.631"]}}, "run_times": ["r²SCAN+rVV10 relaxation of a bulk metal in the DFT code, 2 runs (1 atoms): 8 to 9 s each on 8 vCPUs (AMD EPYC).", "r²SCAN+rVV10 relaxation of a clean slab (8 atoms): 63 s on 16 vCPUs (AMD EPYC).", "r²SCAN+rVV10 relaxation of whole layers, with the search for lower states, in the DFT code, 8 runs (9 to 11 atoms): 164 to 896 s each on 8 vCPUs (AMD EPYC).", "r²SCAN+rVV10 relaxation of whole layers from a shifted start, with no symmetry, in the DFT code, 4 runs (9 to 11 atoms): 47 to 212 s each on 8 vCPUs (AMD EPYC).", "PBEsol relaxation of a bulk metal in the DFT code, 2 runs (1 atoms): 7 to 8 s each on 8 vCPUs (AMD EPYC).", "PBEsol relaxation of a clean slab (8 atoms): 5 s on 16 vCPUs (AMD EPYC).", "PBEsol relaxation of whole layers, with the search for lower states, in the DFT code, 4 runs (9 to 11 atoms): 83 to 380 s each on 8 vCPUs (AMD EPYC).", "PBEsol relaxation of whole layers from a shifted start, with no symmetry, in the DFT code, 4 runs (9 to 11 atoms): 35 to 319 s each on 8 vCPUs (AMD EPYC).", "rev-vdW-DF2 relaxation of a bulk metal in the DFT code, 2 runs (1 atoms): 6 to 9 s each on 8 vCPUs (AMD EPYC).", "rev-vdW-DF2 relaxation of a clean slab (8 atoms): 5 s on 16 vCPUs (AMD EPYC).", "rev-vdW-DF2 relaxation of whole layers, with the search for lower states, in the DFT code, 4 runs (9 to 11 atoms): 81 to 197 s each on 8 vCPUs (AMD EPYC).", "rev-vdW-DF2 relaxation of whole layers from a shifted start, with no symmetry, in the DFT code, 4 runs (9 to 11 atoms): 32 to 166 s each on 8 vCPUs (AMD EPYC).", "RPBE relaxation of a bulk metal in the DFT code, 2 runs (1 atoms): 8 to 12 s each on 8 vCPUs (AMD EPYC).", "RPBE relaxation of a clean slab (8 atoms): 5 s on 16 vCPUs (AMD EPYC).", "RPBE relaxation of whole layers, with the search for lower states, in the DFT code, 4 runs (9 to 11 atoms): 88 to 230 s each on 8 vCPUs (AMD EPYC).", "RPBE relaxation of whole layers from a shifted start, with no symmetry, in the DFT code, 4 runs (9 to 11 atoms): 39 to 153 s each on 8 vCPUs (AMD EPYC).", "r²SCAN+rVV10 single point of a clean slab, with the search for lower states, in the DFT code (8 atoms): 64 s on 16 vCPUs (AMD EPYC).", "r²SCAN+rVV10 states of a free atom in the DFT code (1 atoms): 108 s on 8 vCPUs (AMD EPYC).", "PBEsol single point of a clean slab, with the search for lower states, in the DFT code (8 atoms): 34 s on 16 vCPUs (AMD EPYC).", "PBEsol states of a free atom in the DFT code (1 atoms): 14 s on 8 vCPUs (AMD EPYC).", "rev-vdW-DF2 single point of a clean slab, with the search for lower states, in the DFT code (8 atoms): 40 s on 16 vCPUs (AMD EPYC).", "rev-vdW-DF2 states of a free atom in the DFT code (1 atoms): 28 s on 8 vCPUs (AMD EPYC).", "RPBE single point of a clean slab, with the search for lower states, in the DFT code (8 atoms): 42 s on 16 vCPUs (AMD EPYC).", "RPBE states of a free atom in the DFT code (1 atoms): 18 s on 8 vCPUs (AMD EPYC)."]}